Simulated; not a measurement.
{"formula": "Gd6Al2GeS14", "space_group": "P3", "property": "magnetic ground state among collinear orders", "method": {"name": "r²SCAN", "program": "dft", "known_error": "On compounds whose moments are Gd's in our tests, it told rightly whether a magnet has a net moment or is an antiferromagnet in 74 of 88, and gave a net moment to 14 of the 68 antiferromagnets. Its competing phases and elements may have used any of our builds. Put on one zero, their energies agreed within 0.13 meV per atom in nine of ten, but about one magnetic run in fifty ended in another state."}, "notes": ["The moments are spins alone, and a site's is that within a sphere whose radius is about 0.4 of its atom's shortest bond.", "A label such as Gd1 counts that element's sites, in the structure's order.", "The gap in r²SCAN is typically 20 to 30% too narrow, by our tests."], "caution": "Some of these results are doubtful; see the notes after them.", "values": {"magnetic_order": "ferrimagnetic", "kind_of_order_is_decided_in_this_method": false, "net_moment_μB_per_formula_unit": 0.0, "site_moments_μB": {"Gd1": [6.97, -6.98], "Gd2": [6.97, -6.97]}, "list_of_orders": [{"order": "the ground state's order (spins opposed in 1/3 of the Gd1–Gd2 pairs at 4.22 Å, 1/3 at 4.33 Å, 2/3 of the Gd2–Gd2 pairs at 5.43 Å, 2/3 of the Gd1–Gd1 pairs at 5.46 Å and all of the Gd1–Gd2 pairs at 5.49 Å)", "energy_meV_per_magnetic_atom": -1.4}, {"order": "spins opposed in 2/3 of the Gd1–Gd2 pairs at 4.22 Å, 1/3 at 4.33 Å, 2/3 of the Gd2–Gd2 pairs at 5.43 Å, 2/3 of the Gd1–Gd1 pairs at 5.46 Å and 2/3 of the Gd1–Gd2 pairs at 5.49 Å", "energy_meV_per_magnetic_atom": -1.4}, {"order": "spins opposed in all of the Gd1–Gd2 pairs at 4.22 Å, 2/3 at 4.33 Å, 2/3 of the Gd2–Gd2 pairs at 5.43 Å, 2/3 of the Gd1–Gd1 pairs at 5.46 Å and 1/3 of the Gd1–Gd2 pairs at 5.49 Å", "energy_meV_per_magnetic_atom": -1.4}, {"order": "parallel spins", "energy_meV_per_magnetic_atom": 0}]}, "structure": {"cell": {"a": 9.817, "c": 5.939}, "sites": [["Gd", "3d", 0.1103, 0.2983, 0], ["Gd", "3d", 0.4693, 0.4378, 0.5129], ["Al", "1a", 0, 0, 0.5861], ["Al", "1b", "1/3", "2/3", 0.7031], ["Ge", "1c", "2/3", "1/3", 0.0854], ["S", "1a", 0, 0, 0.2139], ["S", "1c", "2/3", "1/3", 0.7169], ["S", "3d", 0.0981, 0.5707, 0.9349], ["S", "3d", 0.185, 0.4265, 0.473], ["S", "3d", 0.2395, 0.1463, 0.7399], ["S", "3d", 0.4318, 0.1848, 0.2399]], "relaxed_in": "r²SCAN", "starting_structure": "a guess, made by putting other elements into another crystal's structure, and relaxing or resizing it with learned potentials"}, "ground_state": {"method": "r²SCAN", "program": "dft", "energy_above_hull_meV_per_atom": 0}, "notes_on_the_results": {"notes": ["By their coarse meshes of k-points, the list's energies can be several meV off.", "The magnetic order is undecided, since the lowest states are too close to rank with confidence. One of them has a net moment of 14.0 μB per formula unit, and the values are for another. Its opposed Gd moments are equal, as in an antiferromagnet, and it counts as ferrimagnetic only because no symmetry relates their sites. Spins are opposed in 1/3 of the Gd1–Gd2 pairs at 4.22 Å and in 1/3 at 4.33 Å. The pairs that S bridges at over 140° are Gd–S–Gd at 5.43 Å (157°) and 5.46 Å (156°), 2/3 opposed; and Gd–S–Gd at 5.49 Å (147°) and 5.57 Å (143°), all opposed.", "This is the lowest state found from 16 collinear starts. The list's distances and energies, per Gd, are from rougher runs with fewer k-points, on the structure relaxed from parallel spins. With the full k-points, and relaxed only where that promised a gain, this state lies 1.4 meV per Gd below parallel spins. Relaxing this order promised next to no gain, so its structure is the one to which the parallel start relaxed. In the rougher runs, an opposed order at −0.3 meV per Gd has a gap in r²SCAN that is 0.09 eV wider than parallel spins'. The list leaves out further states, from −1.3 up."]}}